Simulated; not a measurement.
{"formula": "Ra2AsBr", "space_group": "R-3m", "property": "effective masses", "method": {"name": "r²SCAN+rVV10 without spin–orbit coupling or phonons, as the bare bands' conductivity masses, averaged over each edge's carriers at 300 K", "program": "The DFT code and BoltzTraP2 26.3.1"}, "notes": ["A carrier's mass is the harmonic mean over directions.", "The distance to the next band is the least at one k-point, among the states within 0.1 eV of the edge.", "Spin–orbit coupling on its heavy atoms can change the masses markedly.", "Coordinates of k are in the reciprocal axes of the conventional cell.", "The remaining notes are on the crystal's structure and ground state.", "Nearly all the compounds of Ra from which the hull is built are copies of like elements' compounds, so a missing competing phase is likelier than usual.", "The gap in r²SCAN+rVV10 is typically 20 to 30% too narrow, by our tests."], "caution": "Some of these results are doubtful; see the notes after them.", "values": {"electron_mass_mₑ": 0.46, "electron_masses_by_direction_mₑ": {"in the ab plane": 0.46, "along c": 0.45}, "electron_density_of_states_mass_mₑ": 1.1, "effective_density_of_conduction_states_at_300_K_per_cm3": 3e+19, "conduction_bottom_at": "zone-boundary point k = (0, 0.5, 1)", "distance_to_the_next_conduction_band_eV": 1.57, "hole_mass_mₑ": 5.5, "hole_masses_by_direction_mₑ": {"in the ab plane": 4.2, "along c": 14}, "hole_density_of_states_mass_mₑ": 11, "effective_density_of_valence_states_at_300_K_per_cm3": 9.4e+20, "valence_top_at": "zone-boundary point k = (0, 0.5, 1)", "distance_to_the_next_valence_band_eV": 0.0}, "structure": {"cell": {"a": 4.906, "c": 23.971}, "sites": [["Ra", "6c", 0, 0, 0.2598], ["As", "3a", 0, 0, 0], ["Br", "3b", 0, 0, 0.5]], "relaxed_in": "r²SCAN+rVV10", "starting_structure": "a guess, made by putting other elements into another crystal's structure, with its cell estimated from like compounds, by learned potentials and a fit to DFT's volumes"}, "ground_state": {"method": "r²SCAN+rVV10", "program": "dft", "energy_above_hull_meV_per_atom": 0, "magnetic_order": "none"}, "notes_on_the_results": {"notes": ["HSE06 puts the conduction bottom at Γ, so the electrons' masses may differ from these."], "on_the_method": {"known_error": "We have no test on bands as narrow as its holes', whose masses depend strongly on the functional, and whose real carriers often hop as small polarons, while in our tests the electrons' masses of 12 semiconductors were 8% off HSE06's."}}, "run_times": {"this_property": ["r²SCAN+rVV10 single point with band energies, 3 runs (4 atoms, 64 k-points): from 18 s (bands at 232 k-points) to 27 s (bands at 118 k-points) on 4 vCPUs, summing to 64 s.", "r²SCAN+rVV10 single point with band energies, 3 runs (4 atoms, 64 k-points): from 6 s (bands at 320 k-points) to 18 s (bands at 257 k-points) on 16 vCPUs, summing to 31 s.", "BoltzTraP2, band interpolation and Boltzmann transport (4 atoms, 3 bands, 625 irreducible k-points): 21 s on 4 vCPUs (AMD EPYC).", "Together these used 14 vCPU-minutes."]}}